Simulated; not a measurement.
{"formula": "La2MnNi9", "space_group": "Cmmm", "property": "Bader charges", "method": {"name": "r²SCAN, with Bader's analysis of the density", "program": "our DFT code", "known_error": "In our tests on over 100 crystals, our DFT code's and VASP's mean charges of an element differed by 0.01 e in the median, and by about 0.3 e at most, in perchlorates, where our DFT code's match a calculation with all the electrons."}, "notes": ["Sites are numbered by element in the order of the structure's list, and are given only where an element's atoms differ by 0.05 e or more.", "A Bader charge is not an oxidation state: in a salt it's usually smaller, and in an alloy it also counts how the atoms share the space.", "Our own script averages the atoms' charges, and gives any maximum of the density on a bond between two like atoms of a non-metal or metalloid to those atoms.", "Electrons between the atoms, as in an electride, count as an atom's unless the density has a maximum there.", "The remaining notes are on the crystal's structure and ground state.", "r²SCAN can give a metal moments that are too large, or that the real one lacks, and can choose the wrong order."], "values": {"mean_charges_e": {"La": 1.42, "Mn": 0.42, "Ni": -0.36}, "charges_of_unlike_sites_e": {"Ni1": -0.3, "Ni2": -0.42, "Ni3": -0.33, "Ni4": -0.37}, "mean_basin_volumes_Å3": {"La": 19.4, "Mn": 12.9, "Ni": 13.4}}, "structure": {"cell": {"a": 4.996, "b": 8.63, "c": 7.989}, "sites": [["La", "4k", 0, 0, 0.2614], ["Mn", "2b", 0.5, 0, 0], ["Ni", "2c", 0.5, 0, 0.5], ["Ni", "4e", 0.25, 0.25, 0], ["Ni", "4f", 0.25, 0.25, 0.5], ["Ni", "8n", 0, 0.3288, 0.2515]], "relaxed_in": "r²SCAN", "starting_structure": "a guess, made by putting other elements into another crystal's structure, and relaxing or resizing it with learned potentials"}, "ground_state": {"method": "r²SCAN", "program": "our DFT code", "energy_above_hull_meV_per_atom": 13, "magnetic_order": "ferromagnetic"}, "run_times": {"this_property": ["Our DFT code, r²SCAN single point with Bader charges (12 atoms, 480 k-points, spin-polarised): 50 s on 16 vCPUs (AMD EPYC)."]}}